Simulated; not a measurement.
{"series": "Paramagnetic pairs with a vacancy of P in zinc-blende GaP, at the charge -3", "what_changes": "its partner (a small v is a vacancy)", "about": "These values are gathered from the members' own records, and the series may have further members that aren't given here. A pair of members is compared in the methods that have both. The methods disagree on it if two put it in opposite orders, each by more than any stated margin, and it's otherwise too close to tell if one is within that margin. Signs are counted likewise. A percentage is null where the mean size is within the margin. Agreement between methods doesn't show that they're right.", "quantities": [{"quantity": "the principal hyperfine coupling of ⁶⁹Ga, for the shell and along the axis where it's largest in HSE06, in MHz", "methods_and_checks": ["These are calculated by DFT in VASP, in HSE06, a dielectric-dependent PBE0, r²SCAN and PBEsol, all at HSE06's static structure, with no spin–orbit coupling. Even in the hybrids, a small isotropic part can be off by tens of per cent or more for that reason, as each record's tests on radicals show. Each cell has one k-point. For the same spin density a coupling goes as 1/S. Against measured couplings, HSE06's median error in size was 7% for nuclei other than transition-metal guests' own, which passed our check, and 39% for those, which missed it: d³ and d⁵ ions were too small, and the d⁷ and d⁸ ions of Co, Ni and Cu too large."], "members": [{"member": "Mg_Ga, S = 1/2", "HSE06": 1959.0, "DD-PBE0": 1834.0, "r²SCAN": 1864.0, "PBEsol": 1663.0}, {"member": "v_Ga, S = 1/2", "HSE06": 2530.0, "DD-PBE0": 2367.0, "r²SCAN": 2423.0, "PBEsol": 2124.0}], "agreement": {"margin": 1.0, "all methods": {"on_each_member's_sign": {"agree": 2, "disagree": 0}, "on_each_pair's_order": {"agree": 1, "disagree": 0}}, "DD-PBE0 against HSE06": {"on_each_member's_sign": {"agree": 2, "disagree": 0}, "on_each_pair's_order": {"agree": 1, "disagree": 0}, "mean_difference": -144.0, "mean_absolute_difference_as_percent_of_the_mean_size": 6.4, "mean_absolute_difference_in_changes_between_members_as_percent_of_their_mean_size": 6.7}, "r²SCAN against HSE06": {"on_each_member's_sign": {"agree": 2, "disagree": 0}, "on_each_pair's_order": {"agree": 1, "disagree": 0}, "mean_difference": -101.0, "mean_absolute_difference_as_percent_of_the_mean_size": 4.5, "mean_absolute_difference_in_changes_between_members_as_percent_of_their_mean_size": 2.1}, "PBEsol against HSE06": {"on_each_member's_sign": {"agree": 2, "disagree": 0}, "on_each_pair's_order": {"agree": 1, "disagree": 0}, "mean_difference": -351.0, "mean_absolute_difference_as_percent_of_the_mean_size": 15.6, "mean_absolute_difference_in_changes_between_members_as_percent_of_their_mean_size": 19.3}}}, {"quantity": "the principal hyperfine coupling of ³¹P, for the shell and along the axis where it's largest in HSE06, in MHz", "methods_and_checks": ["These are calculated by DFT in VASP, in HSE06, a dielectric-dependent PBE0, r²SCAN and PBEsol, all at HSE06's static structure, with no spin–orbit coupling. Even in the hybrids, a small isotropic part can be off by tens of per cent or more for that reason, as each record's tests on radicals show. Each cell has one k-point. For the same spin density a coupling goes as 1/S. Against measured couplings, HSE06's median error in size was 7% for nuclei other than transition-metal guests' own, which passed our check, and 39% for those, which missed it: d³ and d⁵ ions were too small, and the d⁷ and d⁸ ions of Co, Ni and Cu too large."], "members": [{"member": "Mg_Ga, S = 1/2", "HSE06": 297.0, "DD-PBE0": 282.0, "r²SCAN": 308.0, "PBEsol": 267.0}, {"member": "v_Ga, S = 1/2", "HSE06": 179.0, "DD-PBE0": 174.0, "r²SCAN": 182.0, "PBEsol": 167.0}], "agreement": {"margin": 1.0, "all methods": {"on_each_member's_sign": {"agree": 2, "disagree": 0}, "on_each_pair's_order": {"agree": 1, "disagree": 0}}, "DD-PBE0 against HSE06": {"on_each_member's_sign": {"agree": 2, "disagree": 0}, "on_each_pair's_order": {"agree": 1, "disagree": 0}, "mean_difference": -10.0, "mean_absolute_difference_as_percent_of_the_mean_size": 4.2, "mean_absolute_difference_in_changes_between_members_as_percent_of_their_mean_size": 8.5}, "r²SCAN against HSE06": {"on_each_member's_sign": {"agree": 2, "disagree": 0}, "on_each_pair's_order": {"agree": 1, "disagree": 0}, "mean_difference": 7.0, "mean_absolute_difference_as_percent_of_the_mean_size": 2.9, "mean_absolute_difference_in_changes_between_members_as_percent_of_their_mean_size": 6.8}, "PBEsol against HSE06": {"on_each_member's_sign": {"agree": 2, "disagree": 0}, "on_each_pair's_order": {"agree": 1, "disagree": 0}, "mean_difference": -21.0, "mean_absolute_difference_as_percent_of_the_mean_size": 8.8, "mean_absolute_difference_in_changes_between_members_as_percent_of_their_mean_size": 15.3}}}]}